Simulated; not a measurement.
{"formula": "K2PtTe3O12", "space_group": "R-3m", "property": "Bader charges", "method": {"name": "r²SCAN, with Bader's analysis of the density", "program": "our DFT code", "known_error": "In our tests on over 100 crystals, our DFT code's and VASP's mean charges of an element differed by 0.01 e in the median, and by about 0.3 e at most, in perchlorates, where our DFT code's match a calculation with all the electrons."}, "notes": ["Sites are numbered by element in the order of the structure's list, and are given only where an element's atoms differ by 0.05 e or more.", "A Bader charge is not an oxidation state: in a salt it's usually smaller, and in an alloy it also counts how the atoms share the space.", "Our own script averages the atoms' charges, and gives any maximum of the density on a bond between two like atoms of a non-metal or metalloid to those atoms.", "The values leave out spin–orbit coupling.", "The remaining notes are on the crystal's structure and ground state.", "In our tests on compounds of Rh, Ir, Pd, Pt or Au with oxygen or a halogen, the gap in r²SCAN was typically 30 to 50% narrower than HSE06's, which may itself be too wide.", "With spin–orbit coupling a gap in r²SCAN is usually too narrow, so it needn't be nearer the real one than the gap without."], "values": {"mean_charges_e": {"K": 0.92, "Pt": 1.75, "Te": 3.47, "O": -1.16}, "charges_of_unlike_sites_e": {"O1": -1.25, "O2": -1.08}, "mean_basin_volumes_Å3": {"K": 22.3, "Pt": 12.5, "Te": 8.5, "O": 14.4}}, "structure": {"cell": {"a": 7.224, "c": 16.973}, "sites": [["K", "6c", 0, 0, 0.3719], ["Pt", "3a", 0, 0, 0], ["Te", "9d", 0.5, 0, 0.5], ["O", "18h", 0.1311, 0.8689, 0.1889], ["O", "18h", 0.1395, 0.8605, 0.9428]], "relaxed_in": "r²SCAN", "starting_structure": "a guess, made by putting other elements into another crystal's structure, and relaxing or resizing it with learned potentials"}, "ground_state": {"method": "r²SCAN", "program": "our DFT code", "energy_above_hull_meV_per_atom": 0, "magnetic_order": "none"}, "run_times": {"this_property": ["Our DFT code, r²SCAN single point with Bader charges (18 atoms, 175 k-points): 50 s on 4 vCPUs (Intel Xeon)."]}}